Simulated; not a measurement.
{"property": "nucleation of a metal on a surface: a small cluster, flat against heaped", "metal": "Rh", "atoms": 2, "substrate": "α-cristobalite SiO₂(101) with 4.9 Si–CH₃ per nm²", "series": ["Rh clusters on α-cristobalite SiO₂(101) with 4.9 Si–CH₃ per nm², by the number of atoms", "Clusters of 2 atoms on α-cristobalite SiO₂(101) with 4.9 Si–CH₃ per nm², by the metal", "Clusters of 2 Rh atoms, by the substrate"], "slab": "The slab was cut from the bulk crystal, with two sheets of tetrahedra. Its lowest layers are held at the bulk's places, and their cut bonds are capped with H. Its top was annealed with the learned potential PET-MAD-S 1.6, and r²SCAN+rVV10 then chose among several forms. Its cell has 128 atoms.", "method": "Plane-wave PAW DFT, with a dipole correction, a 2×2 k-mesh and 0.03 eV of Gaussian smearing, from which the energies are extrapolated to none. r²SCAN+rVV10 (cutoff 570 eV) chose the structures. PBEsol (510 eV) and rev-vdW-DF2 (510 eV) relaxed those again wherever they give a value, with no wider search. All are on r²SCAN+rVV10's lattice. HSE06+D3(BJ) (510 eV) gives single points on r²SCAN+rVV10's structures. In the DFT code each final energy had a search for lower electronic states with collinear spins, which doesn't try every magnetic order. There is no spin–orbit, zero-point or thermal term, and no vibrations were calculated. The free atom is in each method's lowest state, which needn't be the real atom's.", "search": "The learned potentials PET-MAD-S v1.6.0 and PET-OMat-S v1.0.0 (with D3) and a third one relaxed 350 random, grown and altered starts, and any that split or came within 4.3 Å of its periodic image was dropped. r²SCAN+rVV10 at 450 eV on a 1×1 k-mesh shifted off Γ began to relax 19 of their low structures, and went on with 9, of which 4 had the full settings. A potential also chose some of the relaxations' steps, but every structure here ends on DFT's own forces (at most 0.06 eV/Å, or 0.08 in the other relaxed methods).", "definitions": "A cluster is heaped if an atom sits on top of others, or stands over 1.2 Å above one and clearly further from the slab, so an upright one counts. Any other is called flat, and can be tilted, puckered or even three-dimensional. Either may be a saddle. One under which a bond of the slab has parted counts apart, as reacted. Reactions, alloying and defects weren't searched for. But for their difference, the energies are of the lower of flat and heaped, and a positive binding is a gain.", "known_errors": "This method missed our own marks against measurements. In r²SCAN+rVV10, dimers' binding on metals had a median error of 47% (0.09 eV; always guessing the measured median gives 34%), too strong in 6 of 14, with the right sign in 10 of 11 changes over 0.1 eV. Lone atoms' binding, nearly all on metals, had a median error of 26% (0.53 eV; always guessing the measured median gives 15%), too strong in 21 of 26, with the right sign in 48 of 62 changes over 0.1 eV. Whether the flat cluster of six is the lower gave the observed wetting in 50 of 59 pairs, and wrongly said 'wets' in 9 and 'does not wet' in 0, while guessing that metals alone are wetted gets 50. No nitride, silica or passivated face was among these. A search of twice the effort from another seed, on 25 random pairs of this sort, ended over 0.1 eV lower for 8 of 129 structures and as much higher for 1 (by at most 1.2 eV, or 11% of that one's binding against free atoms). It found 6 forms that the first hadn't, and missed 3. With a denser mesh (and a metal one layer thicker) or a wider sheet, the binding per atom of 12 clusters of four against free atoms moved by at most 0.09 eV (2%). Heaped less flat moved by at most 0.11 eV (10% of its mean size), but for one case whose new search missed the lowest heap, by 2.0 eV.", "doubts": ["Some of these results are doubtful; see the notes after them."], "energies_eV": {"heaped less flat, for the whole cluster (positive if flat is lower)": {"r²SCAN+rVV10": 0.45, "PBEsol": 1.03, "rev-vdW-DF2": 0.34, "HSE06+D3(BJ)": 0.39}, "binding per atom, against lone adatoms": {"r²SCAN+rVV10": 0.36, "PBEsol": 0.29, "rev-vdW-DF2": 0.45, "HSE06+D3(BJ)": 0.24}, "binding of the last atom, against a lone adatom": {"r²SCAN+rVV10": 0.71, "PBEsol": 0.57, "rev-vdW-DF2": 0.89, "HSE06+D3(BJ)": 0.47}, "energy per atom over the bulk metal": {"r²SCAN+rVV10": 3.88, "PBEsol": 3.94, "rev-vdW-DF2": 3.96}, "binding per atom, against free atoms": {"r²SCAN+rVV10": 1.91, "PBEsol": 2.74, "rev-vdW-DF2": 2.15, "HSE06+D3(BJ)": 1.52}}, "agreement_on_the_sign": {"heaped less flat, for the whole cluster (positive if flat is lower)": "all 4 methods agree", "binding per atom, against lone adatoms": "all 4 methods agree"}, "reacted_over_the_lowest_intact_in_r²SCAN+rVV10_eV": -1.88, "structures_in_r²SCAN+rVV10": {"surface_cell_ang": [[12.86, 0.0], [-2.05, 12.69]], "flat": {"shape": "a line", "raised_atoms": 0, "distances_between_neighbours_ang": [2.43], "each_atom's_nearest_in_the_slab_ang": ["H 1.72, H 1.73, C 2.21, C 2.28", "H 1.82, C 2.37, O 2.46"], "heights_over_the_clean_slab's_highest_atom_but_H_ang": [-0.13, -0.05], "largest_move_of_a_slab_atom_but_H_ang": 0.5, "bader_charge_e": 0.12, "atoms'_Hirshfeld_moments_muB": [0.4, 1.5], "moment_of_the_cell_muB": 2.0, "highest_filled_and_lowest_empty_level_on_the_mesh_from_the_vacuum_eV": [-3.8, -2.77], "binding_within_the_cluster_lifted_off_and_frozen_eV": 2.27, "binding_of_that_frozen_cluster_to_the_slab_eV": 1.56, "distance_to_its_periodic_image_ang": 10.4, "atoms_from_its_middle_ang": ["Rh -0.26 1.18 -0.04", "Rh 0.26 -1.18 0.04"], "nearest_slab_atoms_ang": ["H -1.81 0.89 0.66", "H 1.19 1.06 0.91", "H 1.94 -1.87 0.10", "C -2.39 0.73 -0.35", "C 1.96 1.63 0.23", "H 0.87 -3.42 0.10", "C 1.79 -2.95 -0.28", "O -0.94 -1.22 -2.11", "Si -1.80 0.18 -2.05", "H -0.89 3.86 0.36", "H -3.05 1.59 -0.48", "H 2.15 2.58 0.75", "Si 2.07 1.97 -1.59", "O 0.86 2.89 -2.17", "H -3.00 -0.12 -0.02", "H 2.82 0.98 0.42", "O -1.10 1.26 -3.04", "H 2.61 -3.45 0.25", "Si 1.91 -3.13 -2.12"]}, "heaped": {"shape": "a line", "raised_atoms": 1, "distances_between_neighbours_ang": [2.24], "each_atom's_nearest_in_the_slab_ang": ["H 3.10, H 3.14, H 3.17", "O 2.52, O 2.64, O 2.74, H 2.76"], "heights_over_the_clean_slab's_highest_atom_but_H_ang": [1.77, -0.46], "largest_move_of_a_slab_atom_but_H_ang": 0.27, "bader_charge_e": 0.04, "atoms'_Hirshfeld_moments_muB": [2.2, 1.7], "moment_of_the_cell_muB": 4.0, "highest_filled_and_lowest_empty_level_on_the_mesh_from_the_vacuum_eV": [-4.14, -3.27], "binding_within_the_cluster_lifted_off_and_frozen_eV": 2.47, "binding_of_that_frozen_cluster_to_the_slab_eV": 0.91, "distance_to_its_periodic_image_ang": 12.9, "atoms_from_its_middle_ang": ["Rh 0.09 0.11 1.11", "Rh -0.09 -0.11 -1.11"], "nearest_slab_atoms_ang": ["O -1.84 1.19 -2.38", "O -0.74 -2.00 -2.83", "O 0.56 1.35 -3.35", "H -2.62 -0.80 -0.26", "O 1.84 -1.88 -2.38", "H 0.24 -2.84 0.04", "H 2.26 1.70 -0.42", "Si 0.56 -2.89 -2.38", "Si -0.91 2.02 -3.43", "H 1.19 2.99 -0.95", "Si 2.07 1.77 -2.87", "Si -3.22 0.28 -2.37"]}, "reacted": {"shape": "a line", "distances_between_neighbours_ang": [2.51], "each_atom's_nearest_in_the_slab_ang": ["H 1.63, C 1.94", "H 1.83, C 1.96, H 1.98"], "heights_over_the_clean_slab's_highest_atom_but_H_ang": [-0.2, -0.17], "slab_bonds_parted": {"C–H": 1, "C–Si": 1}, "largest_move_of_a_slab_atom_but_H_ang": 1.72, "bader_charge_e": -0.05, "atoms'_Hirshfeld_moments_muB": [0.0, 0.0], "moment_of_the_cell_muB": 0.0, "highest_filled_and_lowest_empty_level_on_the_mesh_from_the_vacuum_eV": [-4.42, -2.38], "distance_to_its_periodic_image_ang": 10.5, "atoms_from_its_middle_ang": ["Rh -0.22 -1.24 -0.01", "Rh 0.22 1.24 0.01"], "nearest_slab_atoms_ang": ["H 1.00 -0.32 0.57", "C -1.25 0.19 0.79", "H -0.64 2.98 -0.36", "H 1.13 3.30 0.12", "Si 0.12 0.01 -1.99", "C 0.14 3.75 -0.08", "H -1.25 0.27 1.88", "O -0.13 -3.35 -1.48", "H -2.25 0.33 0.34", "O 1.15 -1.24 -2.42", "H 2.98 0.47 0.34", "O -1.37 -0.35 -2.62", "O 0.69 1.13 -3.08", "H -0.19 4.25 0.83", "H 2.96 -1.87 -0.12", "Si 0.92 -2.81 -2.64", "O 2.64 2.53 -1.94"]}}, "states_in_HSE06+D3(BJ)": {"flat": {"moment_of_the_cell_muB": 2.0, "highest_filled_and_lowest_empty_level_on_the_mesh_from_the_vacuum_eV": [-4.42, -2.11]}, "heaped": {"moment_of_the_cell_muB": 4.0, "highest_filled_and_lowest_empty_level_on_the_mesh_from_the_vacuum_eV": [-4.29, -2.58]}, "clean slab": {"band_edges_from_the_vacuum_on_a_2x2_mesh_through_Gamma_eV": [-8.12, -0.72]}, "D3's_part_of_heaped_less_flat_which_can_jump_with_coordination_eV": -0.02}, "lone_adatom": {"binding_against_the_free_atom_eV": {"r²SCAN+rVV10": 1.56, "PBEsol": 2.45, "rev-vdW-DF2": 1.71, "HSE06+D3(BJ)": 1.28}, "in_r²SCAN+rVV10": {"each_atom's_nearest_in_the_slab_ang": ["H 1.77, H 1.94, O 2.28, C 2.30, C 2.54"], "heights_over_the_clean_slab's_highest_atom_but_H_ang": [-0.85], "largest_move_of_a_slab_atom_but_H_ang": 0.21, "bader_charge_e": 0.11, "atoms'_Hirshfeld_moments_muB": [0.8], "moment_of_the_cell_muB": 1.0, "highest_filled_and_lowest_empty_level_on_the_mesh_from_the_vacuum_eV": [-3.98, -2.23]}}, "free_atom's_unpaired_electrons": {"r²SCAN+rVV10": 3.0, "PBEsol": 3.0, "rev-vdW-DF2": 3.0, "HSE06+D3(BJ)": 3.0}, "bulk_metal_cohesive_energy_eV": {"r²SCAN+rVV10": 5.79, "PBEsol": 6.67, "rev-vdW-DF2": 6.11}, "clean_slab_in_r²SCAN+rVV10": {"band_edges_from_the_vacuum_on_a_2x2_mesh_through_Gamma_eV": [-7.33, -0.64]}, "notes_on_the_results": {"doubts": ["The lone adatom lies 0.8 Å below the slab's highest atom but H, and so in the surface or a hollow of it.", "The lone adatom is only metastable. A separate search found one that stretches or opens a bond of the surface, and is more strongly bound by 0.28 eV in PBEsol (10% of its binding), 0.40 eV in rev-vdW-DF2 (19% of its binding) and 0.54 eV in r²SCAN+rVV10 (26% of its binding).", "With 2 Rh a reacted structure lies lower in r²SCAN+rVV10, so the intact ones that the energies use are only metastable.", "The program questioned the state or energy of the heaped cluster in HSE06+D3(BJ) (dispersion_reference_change)."]}, "run_times": ["relaxations with a learned potential, and not DFT, 6 runs (129 to 130 atoms): 1 to 12 s each on one shared H100.", "search for a cluster's structures on the learned potential PET-MAD-S v1.6.0, 2 runs (129 to 130 atoms): 554 to 1,453 s each on 8 vCPUs (AMD EPYC).", "search for a cluster's structures on the learned potential PET-OMat-S v1.0.0, 2 runs (129 to 130 atoms): 722 to 1,272 s each on 8 vCPUs (AMD EPYC).", "r²SCAN+rVV10 points of a first look at a cluster, in the DFT code, 11 runs (129 to 130 atoms): 219 to 957 s each on 8 vCPUs (AMD EPYC, AMD EPYC 9755, Intel Xeon).", "r²SCAN+rVV10 points of a first look at a cluster (first steps chosen on PET-MAD-S v1.6.0, corrected to them), in the DFT code, 7 runs (129 to 130 atoms): 162 to 973 s each on 8 vCPUs (AMD EPYC, AMD EPYC 9755, Intel Xeon).", "r²SCAN+rVV10 points of a first look at a cluster (first steps chosen on PET-OMat-S v1.0.0, corrected to them), in the DFT code, 9 runs (129 to 130 atoms): 213 to 477 s each on 8 vCPUs (AMD EPYC, AMD EPYC 9755).", "r²SCAN+rVV10 points that relax a cluster (first steps chosen on PET-OMat-S v1.0.0, corrected to them), in the DFT code, 3 runs (130 atoms): 394 to 726 s each on 8 vCPUs (AMD EPYC, Intel Xeon).", "r²SCAN+rVV10 points that relax a cluster, in the DFT code, 3 runs (130 atoms): 315 to 929 s each on 8 vCPUs (Intel Xeon).", "r²SCAN+rVV10 points that relax a cluster (first steps chosen on PET-MAD-S v1.6.0, corrected to them), in the DFT code, 4 runs (129 to 130 atoms): 82 to 2,345 s each on 8 vCPUs (AMD EPYC 9755, Intel Xeon).", "r²SCAN+rVV10 points that relax a cluster, with the search for lower states (first steps chosen on PET-OMat-S v1.0.0, corrected to them), in the DFT code (130 atoms): 661 s on 16 vCPUs (Intel Xeon 6975P-C).", "r²SCAN+rVV10 points that relax a cluster, with the search for lower states (first steps chosen on PET-MAD-S v1.6.0, corrected to them), in the DFT code, 4 runs (129 to 130 atoms): 567 to 1,144 s each on 16 vCPUs (AMD EPYC, Intel Xeon, Intel Xeon 6975P-C).", "PBEsol points that relax a cluster, with the search for lower states (first steps chosen on PET-OMat-S v1.0.0, corrected to them), in the DFT code (130 atoms): 253 s on 16 vCPUs (Intel Xeon 6975P-C).", "rev-vdW-DF2 points that relax a cluster, with the search for lower states (first steps chosen on PET-OMat-S v1.0.0, corrected to them), in the DFT code (130 atoms): 639 s on 16 vCPUs (Intel Xeon 6975P-C).", "HSE06+D3(BJ) single point of a cluster on its slab, with the search for lower states, in the DFT code, 3 runs (129 to 130 atoms): 1,814 to 2,668 s each on 32 vCPUs (AMD EPYC, AMD EPYC 9755).", "r²SCAN+rVV10 single points of a cluster lifted off its slab, with the search for lower states, in the DFT code, 2 runs (2 atoms): 225 to 1,401 s each on 8 vCPUs (AMD EPYC 9755).", "PBEsol points that relax a cluster, with the search for lower states (first steps chosen on PET-MAD-S v1.6.0, corrected to them), in the DFT code, 2 runs (129 to 130 atoms): 275 to 502 s each on 16 vCPUs (Intel Xeon, Intel Xeon 6975P-C).", "rev-vdW-DF2 points that relax a cluster, with the search for lower states (first steps chosen on PET-MAD-S v1.6.0, corrected to them), in the DFT code, 2 runs (129 to 130 atoms): 364 to 732 s each on 16 vCPUs (Intel Xeon).", "r²SCAN+rVV10 relaxation of a clean slab (128 atoms): 196 s on 16 vCPUs (AMD EPYC 9R45).", "test of whether clusters break a slab's bonds, on the learned potential PET-MAD-S v1.6.0 (132 atoms): 438 s on 4 vCPUs (AMD EPYC).", "test of whether clusters break a slab's bonds, on the learned potential PET-OMat-S v1.0.0 (132 atoms): 357 s on 4 vCPUs (AMD EPYC).", "drawing of a cluster's random starts, 14 runs (129 to 134 atoms): 3 to 5 s each on 4 vCPUs (AMD EPYC, Intel Xeon).", "PBEsol relaxation of a clean slab, 2 runs (128 atoms): 65 to 355 s each on 16 vCPUs (Intel Xeon).", "rev-vdW-DF2 relaxation of a clean slab, 2 runs (128 atoms): 61 to 260 s each on 16 vCPUs (AMD EPYC 9R45, Intel Xeon 6975P-C).", "r²SCAN+rVV10 single point of a clean slab, with the search for lower states, in the DFT code (128 atoms): 211 s on 16 vCPUs (Intel Xeon).", "r²SCAN+rVV10 states of a free atom in the DFT code (1 atoms): 56 s on 8 vCPUs (AMD EPYC).", "r²SCAN+rVV10 relaxation of a bulk metal in the DFT code (1 atoms): 12 s on 8 vCPUs (AMD EPYC).", "r²SCAN+rVV10 single point of a clean slab, for its band edges, in the DFT code (128 atoms): 27 s on 32 vCPUs (AMD EPYC).", "PBEsol single point of a clean slab, with the search for lower states, in the DFT code (128 atoms): 131 s on 16 vCPUs (Intel Xeon).", "PBEsol states of a free atom in the DFT code (1 atoms): 18 s on 8 vCPUs (AMD EPYC).", "PBEsol relaxation of a bulk metal in the DFT code (1 atoms): 8 s on 8 vCPUs (AMD EPYC).", "rev-vdW-DF2 single point of a clean slab, with the search for lower states, in the DFT code (128 atoms): 150 s on 16 vCPUs (Intel Xeon 6975P-C).", "rev-vdW-DF2 states of a free atom in the DFT code (1 atoms): 38 s on 8 vCPUs (AMD EPYC).", "rev-vdW-DF2 relaxation of a bulk metal in the DFT code (1 atoms): 8 s on 8 vCPUs (AMD EPYC).", "HSE06+D3(BJ) single point of a clean slab, with the search for lower states, in the DFT code (128 atoms): 1,449 s on 32 vCPUs (Intel Xeon).", "HSE06+D3(BJ) states of a free atom in the DFT code (1 atoms): 57 s on 8 vCPUs (AMD EPYC).", "HSE06+D3(BJ) single point of a clean slab, for its band edges, in the DFT code (128 atoms): 167 s on 32 vCPUs (AMD EPYC)."]}